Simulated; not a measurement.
{"series": "Adsorption of CO on H-ended Si, beyond DFT", "what_changes": "the face", "about": "These values are gathered from the members' own records, and the series may have further members that aren't given here. A pair of members is compared in the methods that have both. The methods disagree on it if two put it in opposite orders, each by more than any stated margin, and it's otherwise too close to tell if one is within that margin. Signs are counted likewise. A percentage is null where the mean size is within the margin. Agreement between methods doesn't show that they're right.", "quantities": [{"quantity": "adsorption energy, in eV", "methods_and_checks": ["Plane-wave PAW DFT, with one adsorbate in a periodic slab's cell. A learned potential proposed the poses, r²SCAN+rVV10 relaxed the best, and the other functionals took its lowest structure, which they relaxed again on metals and left as it was elsewhere, so another form may be lower in them. Each value is for the lowest structure found in which the adsorbate stays whole, counted from the clean slab and the free adsorbate, and is negative for binding. A member that reacted in every start, or in effect in its lowest structure, is missing. Reactions weren't searched for and no barrier was calculated, so a member with no remark on a lower product may be only metastable too. Members can also differ in their cell, as each one's coverage shows, and unlike surfaces in their slab's thickness and in how fully they're ended. The methods beyond DFT are single points on r²SCAN+rVV10's structures. The RPA takes the whole slab and PBEsol's orbitals, and rSE adds renormalised single excitations. A CCSD(T)-corrected value is RPA+rSE's on the slab, or failing that r²SCAN+rVV10's, plus CCSD(T)'s difference from it on a capped cluster."], "members": [{"member": "Si(100)-(2×1), with one H on each dimer atom", "note": "0.8 per nm²; no bond to the surface; the search also met a lower product of a reaction, at -0.31 eV in r²SCAN+rVV10; in r²SCAN+rVV10 its class is unchecked against measurements; in CCSD(T) its class is unchecked against measurements", "CCSD(T)-corrected": -0.13, "RPA+rSE": -0.13, "RPA": -0.05, "r²SCAN+rVV10": -0.15, "rev-vdW-DF2": -0.14, "RPBE-D3": -0.12, "HSE06-D3": -0.2, "ωB97M-V": -0.19}, {"member": "Si(111), with one H on each top Si atom", "note": "0.9 per nm²; no bond to the surface; in r²SCAN+rVV10 its class is unchecked against measurements; in CCSD(T) its class is unchecked against measurements", "CCSD(T)-corrected": -0.07, "RPA+rSE": -0.07, "RPA": -0.04, "r²SCAN+rVV10": -0.07, "rev-vdW-DF2": -0.08, "RPBE-D3": -0.1, "HSE06-D3": -0.11, "ωB97M-V": -0.08}], "agreement": {"margin": 0.05, "all methods": {"on_each_member's_sign": {"agree": 0, "disagree": 0, "too_close_to_tell": 2}, "on_each_pair's_order": {"agree": 0, "disagree": 0, "too_close_to_tell": 1}}, "RPA+rSE against CCSD(T)-corrected": {"on_each_member's_sign": {"agree": 2, "disagree": 0}, "on_each_pair's_order": {"agree": 1, "disagree": 0}, "mean_difference": 0.0, "mean_absolute_difference_as_percent_of_the_mean_size": 0.0, "mean_absolute_difference_in_changes_between_members_as_percent_of_their_mean_size": 0.0}, "RPA against CCSD(T)-corrected": {"on_each_member's_sign": {"agree": 0, "disagree": 0, "too_close_to_tell": 2}, "on_each_pair's_order": {"agree": 0, "disagree": 0, "too_close_to_tell": 1}, "mean_difference": 0.055, "mean_absolute_difference_as_percent_of_the_mean_size": 55.0, "mean_absolute_difference_in_changes_between_members_as_percent_of_their_mean_size": 83.3}, "r²SCAN+rVV10 against CCSD(T)-corrected": {"on_each_member's_sign": {"agree": 2, "disagree": 0}, "on_each_pair's_order": {"agree": 1, "disagree": 0}, "mean_difference": -0.01, "mean_absolute_difference_as_percent_of_the_mean_size": 10.0, "mean_absolute_difference_in_changes_between_members_as_percent_of_their_mean_size": 33.3}, "rev-vdW-DF2 against CCSD(T)-corrected": {"on_each_member's_sign": {"agree": 2, "disagree": 0}, "on_each_pair's_order": {"agree": 1, "disagree": 0}, "mean_difference": -0.01, "mean_absolute_difference_as_percent_of_the_mean_size": 10.0, "mean_absolute_difference_in_changes_between_members_as_percent_of_their_mean_size": 0.0}, "RPBE-D3 against CCSD(T)-corrected": {"on_each_member's_sign": {"agree": 2, "disagree": 0}, "on_each_pair's_order": {"agree": 0, "disagree": 0, "too_close_to_tell": 1}, "mean_difference": -0.01, "mean_absolute_difference_as_percent_of_the_mean_size": 20.0, "mean_absolute_difference_in_changes_between_members_as_percent_of_their_mean_size": 66.7}, "HSE06-D3 against CCSD(T)-corrected": {"on_each_member's_sign": {"agree": 2, "disagree": 0}, "on_each_pair's_order": {"agree": 1, "disagree": 0}, "mean_difference": -0.055, "mean_absolute_difference_as_percent_of_the_mean_size": 55.0, "mean_absolute_difference_in_changes_between_members_as_percent_of_their_mean_size": 50.0}, "ωB97M-V against CCSD(T)-corrected": {"on_each_member's_sign": {"agree": 2, "disagree": 0}, "on_each_pair's_order": {"agree": 1, "disagree": 0}, "mean_difference": -0.035, "mean_absolute_difference_as_percent_of_the_mean_size": 35.0, "mean_absolute_difference_in_changes_between_members_as_percent_of_their_mean_size": 83.3}}}]}